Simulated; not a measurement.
{"series": "Adsorption of EtSH on hydroxylated (0001) faces of semiconductors", "what_changes": "the compound", "about": "These values are gathered from the members' own records, and the series may have further members that aren't given here. A pair of members is compared in the methods that have both. The methods disagree on it if two put it in opposite orders, each by more than any stated margin, and it's otherwise too close to tell if one is within that margin. Signs are counted likewise. A percentage is null where the mean size is within the margin. Agreement between methods doesn't show that they're right.", "quantities": [{"quantity": "adsorption energy, in eV", "methods_and_checks": ["Plane-wave PAW DFT, with one adsorbate in a periodic slab's cell. A learned potential proposed the poses, r²SCAN+rVV10 relaxed the best, and the other functionals took its lowest structure, which they relaxed again on metals and left as it was elsewhere, so another form may be lower in them. Each value is for the lowest structure found in which the adsorbate stays whole, counted from the clean slab and the free adsorbate, and is negative for binding. A member that reacted in every start, or in effect in its lowest structure, is missing. Reactions weren't searched for and no barrier was calculated, so a member with no remark on a lower product may be only metastable too. Members can also differ in their cell, as each one's coverage shows, and unlike surfaces in their slab's thickness and in how fully they're ended."], "members": [{"member": "4H-SiC(0001), with one OH on each top Si atom", "note": "1.0 per nm²; hydrogen-bonded; its class is unchecked against measurements", "r²SCAN+rVV10": -0.38, "rev-vdW-DF2": -0.33, "RPBE-D3": -0.35, "HSE06-D3": -0.4, "ωB97M-V": -0.39}, {"member": "AlN(0001), with OH on three in four of the top Al atoms and H₂O on the rest", "note": "1.0 per nm²; hydrogen-bonded; counted from a metastable form of the clean slab; its class is unchecked against measurements", "r²SCAN+rVV10": -0.46, "rev-vdW-DF2": -0.43, "RPBE-D3": -0.43, "HSE06-D3": -0.5, "ωB97M-V": -0.43}, {"member": "GaN(0001), with OH on three in four of the top Ga atoms and H₂O on the rest", "note": "1.0 per nm²; hydrogen-bonded; counted from a metastable form of the clean slab; its class is unchecked against measurements", "r²SCAN+rVV10": -0.53, "rev-vdW-DF2": -0.48, "RPBE-D3": -0.49, "HSE06-D3": -0.56, "ωB97M-V": -0.47}, {"member": "hydroxylated wurtzite ZnO(0001), with 5.6 bridging OH per nm²", "note": "0.9 per nm²; S bonded to the surface's Zn at 2.44 Å, hydrogen-bonded, with 1 Zn–O bond of the slab opened; the search also met a lower product of a reaction, at -1.95 eV in r²SCAN+rVV10; its class is unchecked against measurements", "r²SCAN+rVV10": -0.7, "rev-vdW-DF2": -0.58, "RPBE-D3": -0.92, "HSE06-D3": -0.72, "ωB97M-V": -0.63}], "agreement": {"margin": 0.05, "all methods": {"on_each_member's_sign": {"agree": 4, "disagree": 0}, "on_each_pair's_order": {"agree": 4, "disagree": 0, "too_close_to_tell": 2}}, "rev-vdW-DF2 against r²SCAN+rVV10": {"on_each_member's_sign": {"agree": 4, "disagree": 0}, "on_each_pair's_order": {"agree": 5, "disagree": 0, "too_close_to_tell": 1}, "mean_difference": 0.0625, "mean_absolute_difference_as_percent_of_the_mean_size": 12.1, "mean_absolute_difference_in_changes_between_members_as_percent_of_their_mean_size": 26.2}, "RPBE-D3 against r²SCAN+rVV10": {"on_each_member's_sign": {"agree": 4, "disagree": 0}, "on_each_pair's_order": {"agree": 6, "disagree": 0}, "mean_difference": -0.03, "mean_absolute_difference_as_percent_of_the_mean_size": 15.5, "mean_absolute_difference_in_changes_between_members_as_percent_of_their_mean_size": 75.7}, "HSE06-D3 against r²SCAN+rVV10": {"on_each_member's_sign": {"agree": 4, "disagree": 0}, "on_each_pair's_order": {"agree": 6, "disagree": 0}, "mean_difference": -0.0275, "mean_absolute_difference_as_percent_of_the_mean_size": 5.3, "mean_absolute_difference_in_changes_between_members_as_percent_of_their_mean_size": 6.8}, "ωB97M-V against r²SCAN+rVV10": {"on_each_member's_sign": {"agree": 4, "disagree": 0}, "on_each_pair's_order": {"agree": 4, "disagree": 0, "too_close_to_tell": 2}, "mean_difference": 0.0375, "mean_absolute_difference_as_percent_of_the_mean_size": 8.2, "mean_absolute_difference_in_changes_between_members_as_percent_of_their_mean_size": 26.2}}}]}